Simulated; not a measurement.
{"formula": "AgTeO4", "space_group": "P2_1/c", "property": "infrared spectrum", "method": {"name": "PBEsol+U (U = 5 eV on Ag), from the harmonic vibrations at Γ and the Born charges", "program": "dft", "known_error": "In our tests of r²SCAN on 200 measured infrared and Raman lines of 41 crystals, half of the frequencies were within 1.6% and nine in ten within 7%, soft ones worst, but no intensity was compared with a measurement; none of those tests was on a magnet or was in PBEsol+U."}, "notes": ["By symmetry, the optical modes are 6Ag + 6Bg, seen in Raman spectra alone; and 11Au + 10Bu, seen in infrared spectra alone.", "Only a few kinds of bond are examined in naming a mode's motion, so it may also stretch others.", "The lines are at their harmonic, transverse frequencies. Stability away from Γ wasn't calculated. Intensities are areas, averaged over directions and for a mole of the formula as it's written. A relative one has the largest as 100, and is null where symmetry forbids the line. Brackets give the direction of the field that is absorbed. Only the main shares of the kinetic energy are given.", "The values leave out spin–orbit coupling.", "The remaining notes are on the crystal's structure and ground state.", "r²SCAN can choose the wrong magnetic order, or give one to a crystal that really has none."], "caution": "Some of these results are doubtful; see the notes after them.", "values": {"infrared_active_lines": 21, "strongest_line_cm-1": 464, "its_intensity_km_per_mol": 755, "total_intensity_km_per_mol": 4990, "highest_polar_longitudinal_frequency_cm-1": 676, "lines": [{"frequency_cm-1": 92, "symmetry": "Au (∥ b)", "relative_intensity": 0, "raman_active": false, "kinetic_energy": "Ag 85%"}, {"frequency_cm-1": 99, "symmetry": "Bu (⊥ b)", "relative_intensity": 2, "raman_active": false, "kinetic_energy": "Ag 66%, Te 25%"}, {"frequency_cm-1": 130, "symmetry": "Au (∥ b)", "relative_intensity": 0, "raman_active": false, "kinetic_energy": "Ag 71%, Te 23%"}, {"frequency_cm-1": 134, "symmetry": "Bu (⊥ b)", "relative_intensity": 0, "raman_active": false, "kinetic_energy": "Ag 77%, Te 17%"}, {"frequency_cm-1": 139, "symmetry": "Au (∥ b)", "relative_intensity": 0, "raman_active": false, "kinetic_energy": "Te 45%, Ag 44%"}, {"frequency_cm-1": 159, "symmetry": "Ag", "relative_intensity": null, "raman_active": true, "kinetic_energy": "O 100%"}, {"frequency_cm-1": 181, "symmetry": "Bu (⊥ b)", "relative_intensity": 21, "raman_active": false, "kinetic_energy": "Ag 42%, O 36%, Te 22%"}, {"frequency_cm-1": 190, "symmetry": "Au (∥ b)", "relative_intensity": 0, "raman_active": false, "kinetic_energy": "O 43%, Te 31%, Ag 25%"}, {"frequency_cm-1": 219, "symmetry": "Bu (⊥ b)", "relative_intensity": 29, "raman_active": false, "kinetic_energy": "O 66%, Te 19%, Ag 15%"}, {"frequency_cm-1": 223, "symmetry": "Au (∥ b)", "relative_intensity": 50, "raman_active": false, "kinetic_energy": "O 81%, Te 15%"}, {"frequency_cm-1": 227, "symmetry": "Ag", "relative_intensity": null, "raman_active": true, "kinetic_energy": "O 100%"}, {"frequency_cm-1": 239, "symmetry": "Bg", "relative_intensity": null, "raman_active": true, "kinetic_energy": "O 100%"}, {"frequency_cm-1": 260, "symmetry": "Au (∥ b)", "relative_intensity": 6, "raman_active": false, "kinetic_energy": "O 64%, Te 22%"}, {"frequency_cm-1": 273, "symmetry": "Bu (⊥ b)", "relative_intensity": 20, "raman_active": false, "kinetic_energy": "O 70%, Te 19%"}, {"frequency_cm-1": 274, "symmetry": "Bg", "relative_intensity": null, "raman_active": true, "kinetic_energy": "O 100%"}, {"frequency_cm-1": 284, "symmetry": "Bu (⊥ b)", "relative_intensity": 17, "raman_active": false, "kinetic_energy": "Te 61%, O 34%"}, {"frequency_cm-1": 284, "symmetry": "Au (∥ b)", "relative_intensity": 17, "raman_active": false, "kinetic_energy": "Te 66%, O 20%"}, {"frequency_cm-1": 381, "symmetry": "Ag", "relative_intensity": null, "raman_active": true, "kinetic_energy": "O 100%"}, {"frequency_cm-1": 411, "symmetry": "Au (∥ b)", "relative_intensity": 5, "raman_active": false, "kinetic_energy": "O 76%, Te 23%"}, {"frequency_cm-1": 420, "symmetry": "Bg", "relative_intensity": null, "raman_active": true, "kinetic_energy": "O 100%"}, {"frequency_cm-1": 421, "symmetry": "Ag", "relative_intensity": null, "raman_active": true, "kinetic_energy": "O 100%"}, {"frequency_cm-1": 434, "symmetry": "Bu (⊥ b)", "relative_intensity": 91, "raman_active": false, "kinetic_energy": "O 67%, Te 31%", "motion": "stretches Te–O"}, {"frequency_cm-1": 464, "symmetry": "Bu (⊥ b)", "relative_intensity": 100, "raman_active": false, "kinetic_energy": "O 84%"}, {"frequency_cm-1": 476, "symmetry": "Bg", "relative_intensity": null, "raman_active": true, "kinetic_energy": "O 100%"}, {"frequency_cm-1": 509, "symmetry": "Au (∥ b)", "relative_intensity": 26, "raman_active": false, "kinetic_energy": "O 90%"}, {"frequency_cm-1": 544, "symmetry": "Bg", "relative_intensity": null, "raman_active": true, "kinetic_energy": "O 100%", "motion": "stretches Te–O"}, {"frequency_cm-1": 589, "symmetry": "Ag", "relative_intensity": null, "raman_active": true, "kinetic_energy": "O 100%", "motion": "stretches Te–O"}, {"frequency_cm-1": 594, "symmetry": "Au (∥ b)", "relative_intensity": 86, "raman_active": false, "kinetic_energy": "O 90%", "motion": "stretches Te–O"}, {"frequency_cm-1": 607, "symmetry": "Bu (⊥ b)", "relative_intensity": 81, "raman_active": false, "kinetic_energy": "O 91%", "motion": "stretches Te–O"}, {"frequency_cm-1": 633, "symmetry": "Ag", "relative_intensity": null, "raman_active": true, "kinetic_energy": "O 100%", "motion": "stretches Te–O"}, {"frequency_cm-1": 635, "symmetry": "Bu (⊥ b)", "relative_intensity": 82, "raman_active": false, "kinetic_energy": "O 95%", "motion": "stretches Te–O"}, {"frequency_cm-1": 655, "symmetry": "Au (∥ b)", "relative_intensity": 27, "raman_active": false, "kinetic_energy": "O 94%", "motion": "stretches Te–O"}, {"frequency_cm-1": 713, "symmetry": "Bg", "relative_intensity": null, "raman_active": true, "kinetic_energy": "O 100%", "motion": "stretches Te–O"}]}, "structure": {"cell": {"a": 5.679, "b": 4.829, "c": 5.393, "beta": 105.21}, "sites": [["Ag", "2a", 0, 0, 0], ["Te", "2d", 0.5, 0, 0.5], ["O", "4e", 0.1785, 0.1429, 0.3744], ["O", "4e", 0.3863, 0.6896, 0.2687]], "relaxed_in": "r²SCAN", "starting_structure": "a guess, made by putting other elements into another crystal's structure, and relaxing or resizing it with learned potentials"}, "ground_state": {"method": "r²SCAN", "program": "dft", "energy_above_hull_meV_per_atom": 0, "magnetic_order": "antiferromagnetic"}, "notes_on_the_results": {"notes": ["In r²SCAN the gap is under 0.3 eV, so the crystal was relaxed again in PBEsol+U, with a U of 5 eV on Ag. These results are for that crystal, and the structure that is given is the one from which it began. The new cell is 0.8% larger, and its gap on the k-mesh is 0.41 eV.", "The second strongest line, at 434 cm⁻¹, is 91% as strong as the strongest, so a small error could make them change places.", "The Born charges, as means over directions and each element's atoms, are 2.32 for Ag, 6.11 for Te and −2.11 for O. A line's dipole needn't follow from the mean Born charges, since their principal values run from 1.33 to 3.42 for Ag, from 4.73 to 7.62 for Te and from −3.78 to −0.97 for O.", "The remaining notes are on the crystal's structure and ground state.", "Learned potentials relaxed some other structures of this formula and put them higher, and DFT didn't calculate them, so one may still be lower.", "Without a U, the gap in r²SCAN of a compound with moments on an open d shell can be several times too narrow."]}, "run_times": {"this_property": ["PBEsol+U single point, 4 runs (24 atoms, spin-polarised): from 12 s (24 k-points, light settings) to 17 s (32 k-points) on 4 vCPUs (AMD EPYC), summing to 56 s.", "PBEsol+U single point, 2 runs (24 atoms, spin-polarised): 13 s (140 k-points) and 19 s (192 k-points) on 16 vCPUs (AMD EPYC).", "PBEsol+U search for the lowest filling of the orbitals, 2 runs (24 atoms, 12 k-points, spin-polarised, light settings): 8 to 16 s each on 4 vCPUs (AMD EPYC).", "PBEsol+U relaxation (24 atoms, 72 k-points, spin-polarised, 5 steps): 20 s on 16 vCPUs (AMD EPYC).", "PBEsol+U single point with band energies, 2 runs (24 atoms, 140 k-points, spin-polarised): 16 s (bands at 23 k-points) and 39 s (bands at 122 k-points) on 16 vCPUs (AMD EPYC).", "PBEsol+U DFPT Γ-point phonons, permittivity and Born charges with their ground state (24 atoms, 140 k-points, further k-points of its own for the field's response, spin-polarised): 5.5 min on 16 vCPUs (AMD EPYC).", "Together these used 2.0 vCPU-hours."]}}